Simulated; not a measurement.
{"series": "Diffusion of C as an interstitial along grain boundaries of WSi2 (C11b)", "what_changes": "the boundary", "about": "These values are gathered from the members' own records, and the series may have further members that aren't given here. A pair of members is compared in the methods that have both. The methods disagree on it if two put it in opposite orders, each by more than any stated margin, and it's otherwise too close to tell if one is within that margin. Signs are counted likewise. A percentage is null where the mean size is within the margin. Agreement between methods doesn't show that they're right.", "quantities": [{"quantity": "migration barrier in the easiest direction, in eV", "methods_and_checks": ["r²SCAN forms and saddles in the DFT code, from a learned potential's search, with the other methods as single points on those structures, scaled to their own lattices. They're at 0 K, with one defect in a small periodic cell. Each migration barrier counts from the lowest state in its own cell, so a boundary that binds the mover can have a higher one than the crystal and still carry more. A migration barrier leaves out the cost of forming the defect. Antisites weren't sought beside a guest, while one of the host's own defects stands for any small group that was found with that atom less or more. Too few measurements could be compared to pass or fail our migration barriers in conducting compounds. The mean error of r²SCAN was 1.56 eV for 3 loosely measured activation energies of guests in films of TiN (205% of their size, with all of ours too high). Such measurements disagree widely, and a film may have open gaps between its grains."], "members": [{"member": "(103)[010] symmetric tilt boundary", "r²SCAN": 2.24, "PBEsol": 2.23, "RPBE": 2.04}, {"member": "(211) twin boundary", "note": "For C as an interstitial, at the boundary: its lowest form also has Si of the clean cell over 0.7 Å from any site, as when the guest pushes an atom aside or takes its place.", "r²SCAN": 1.66, "PBEsol": 1.26, "RPBE": 1.33}, {"member": "(112)[1-10] symmetric tilt boundary", "r²SCAN": 1.41, "PBEsol": 1.52, "RPBE": 1.42}, {"member": "(114)[1-10] symmetric tilt boundary", "r²SCAN": 1.72, "PBEsol": 1.6, "RPBE": 1.57}], "agreement": {"margin": 0.05, "all methods": {"on_each_member's_sign": {"agree": 4, "disagree": 0}, "on_each_pair's_order": {"agree": 5, "disagree": 1}}, "PBEsol against r²SCAN": {"on_each_member's_sign": {"agree": 4, "disagree": 0}, "on_each_pair's_order": {"agree": 5, "disagree": 1}, "mean_difference": -0.105, "mean_absolute_difference_as_percent_of_the_mean_size": 9.1, "mean_absolute_difference_in_changes_between_members_as_percent_of_their_mean_size": 64.3}, "RPBE against r²SCAN": {"on_each_member's_sign": {"agree": 4, "disagree": 0}, "on_each_pair's_order": {"agree": 5, "disagree": 1}, "mean_difference": -0.167, "mean_absolute_difference_as_percent_of_the_mean_size": 9.8, "mean_absolute_difference_in_changes_between_members_as_percent_of_their_mean_size": 42.0}}}, {"quantity": "segregation energy of the lowest state, in eV (negative where it's bound)", "methods_and_checks": ["r²SCAN forms and saddles in the DFT code, from a learned potential's search, with the other methods as single points on those structures, scaled to their own lattices. They're at 0 K, with one defect in a small periodic cell. Each migration barrier counts from the lowest state in its own cell, so a boundary that binds the mover can have a higher one than the crystal and still carry more. A migration barrier leaves out the cost of forming the defect. Antisites weren't sought beside a guest, while one of the host's own defects stands for any small group that was found with that atom less or more. Too few measurements could be compared to pass or fail our migration barriers in conducting compounds. The mean error of r²SCAN was 1.56 eV for 3 loosely measured activation energies of guests in films of TiN (205% of their size, with all of ours too high). Such measurements disagree widely, and a film may have open gaps between its grains. The perfect crystal's energy, from which a segregation energy counts, is corrected to a cell of 432 sites, by a method's own change there, or else by that of r²SCAN (or RPBE, for RPBE+D4). In MoSi2 and WSi2 a defect's energy can converge slowly with the cell's size. So a weak binding's sign may differ at a lower coverage. "], "members": [{"member": "(103)[010] symmetric tilt boundary", "r²SCAN": -2.74, "PBEsol": -2.63, "RPBE": -2.51}, {"member": "(211) twin boundary", "note": "For C as an interstitial, at the boundary: its lowest form also has Si of the clean cell over 0.7 Å from any site, as when the guest pushes an atom aside or takes its place.", "r²SCAN": -2.79, "PBEsol": -2.43, "RPBE": -2.32}, {"member": "(112)[1-10] symmetric tilt boundary", "r²SCAN": -2.2, "PBEsol": -2.22, "RPBE": -1.97}, {"member": "(114)[1-10] symmetric tilt boundary", "r²SCAN": -2.94, "PBEsol": -2.72, "RPBE": -2.53}], "agreement": {"margin": 0.05, "all methods": {"on_each_member's_sign": {"agree": 4, "disagree": 0}, "on_each_pair's_order": {"agree": 4, "disagree": 0, "too_close_to_tell": 2}}, "PBEsol against r²SCAN": {"on_each_member's_sign": {"agree": 4, "disagree": 0}, "on_each_pair's_order": {"agree": 5, "disagree": 0, "too_close_to_tell": 1}, "mean_difference": 0.167, "mean_absolute_difference_as_percent_of_the_mean_size": 6.7, "mean_absolute_difference_in_changes_between_members_as_percent_of_their_mean_size": 55.1}, "RPBE against r²SCAN": {"on_each_member's_sign": {"agree": 4, "disagree": 0}, "on_each_pair's_order": {"agree": 4, "disagree": 0, "too_close_to_tell": 2}, "mean_difference": 0.335, "mean_absolute_difference_as_percent_of_the_mean_size": 12.6, "mean_absolute_difference_in_changes_between_members_as_percent_of_their_mean_size": 39.6}}}, {"quantity": "migration barrier in the easiest direction less the perfect crystal's, in eV", "methods_and_checks": ["r²SCAN forms and saddles in the DFT code, from a learned potential's search, with the other methods as single points on those structures, scaled to their own lattices. They're at 0 K, with one defect in a small periodic cell. Each migration barrier counts from the lowest state in its own cell, so a boundary that binds the mover can have a higher one than the crystal and still carry more. A migration barrier leaves out the cost of forming the defect. Antisites weren't sought beside a guest, while one of the host's own defects stands for any small group that was found with that atom less or more. Too few measurements could be compared to pass or fail our migration barriers in conducting compounds. The mean error of r²SCAN was 1.56 eV for 3 loosely measured activation energies of guests in films of TiN (205% of their size, with all of ours too high). Such measurements disagree widely, and a film may have open gaps between its grains."], "members": [{"member": "(103)[010] symmetric tilt boundary", "r²SCAN": 1.36, "PBEsol": 1.31, "RPBE": 1.24}, {"member": "(211) twin boundary", "note": "For C as an interstitial, at the boundary: its lowest form also has Si of the clean cell over 0.7 Å from any site, as when the guest pushes an atom aside or takes its place.", "r²SCAN": 0.78, "PBEsol": 0.34, "RPBE": 0.53}, {"member": "(112)[1-10] symmetric tilt boundary", "r²SCAN": 0.53, "PBEsol": 0.6, "RPBE": 0.63}, {"member": "(114)[1-10] symmetric tilt boundary", "r²SCAN": 0.84, "PBEsol": 0.68, "RPBE": 0.78}], "agreement": {"margin": 0.05, "all methods": {"on_each_member's_sign": {"agree": 4, "disagree": 0}, "on_each_pair's_order": {"agree": 5, "disagree": 1}}, "PBEsol against r²SCAN": {"on_each_member's_sign": {"agree": 4, "disagree": 0}, "on_each_pair's_order": {"agree": 5, "disagree": 1}, "mean_difference": -0.145, "mean_absolute_difference_as_percent_of_the_mean_size": 20.5, "mean_absolute_difference_in_changes_between_members_as_percent_of_their_mean_size": 64.3}, "RPBE against r²SCAN": {"on_each_member's_sign": {"agree": 4, "disagree": 0}, "on_each_pair's_order": {"agree": 5, "disagree": 1}, "mean_difference": -0.0825, "mean_absolute_difference_as_percent_of_the_mean_size": 15.1, "mean_absolute_difference_in_changes_between_members_as_percent_of_their_mean_size": 43.5}}}, {"quantity": "activation energy of that mover's dilute flux in the easiest direction less the perfect crystal's, in eV (with the segregation energy counted)", "methods_and_checks": ["r²SCAN forms and saddles in the DFT code, from a learned potential's search, with the other methods as single points on those structures, scaled to their own lattices. They're at 0 K, with one defect in a small periodic cell. Each migration barrier counts from the lowest state in its own cell, so a boundary that binds the mover can have a higher one than the crystal and still carry more. A migration barrier leaves out the cost of forming the defect. Antisites weren't sought beside a guest, while one of the host's own defects stands for any small group that was found with that atom less or more. Too few measurements could be compared to pass or fail our migration barriers in conducting compounds. The mean error of r²SCAN was 1.56 eV for 3 loosely measured activation energies of guests in films of TiN (205% of their size, with all of ours too high). Such measurements disagree widely, and a film may have open gaps between its grains. The perfect crystal's energy, from which a segregation energy counts, is corrected to a cell of 432 sites, by a method's own change there, or else by that of r²SCAN (or RPBE, for RPBE+D4). In MoSi2 and WSi2 a defect's energy can converge slowly with the cell's size. So a weak binding's sign may differ at a lower coverage. "], "members": [{"member": "(103)[010] symmetric tilt boundary", "r²SCAN": -1.38, "PBEsol": -1.32, "RPBE": -1.28}, {"member": "(211) twin boundary", "note": "For C as an interstitial, at the boundary: its lowest form also has Si of the clean cell over 0.7 Å from any site, as when the guest pushes an atom aside or takes its place.", "r²SCAN": -2.01, "PBEsol": -2.09, "RPBE": -1.79}, {"member": "(112)[1-10] symmetric tilt boundary", "r²SCAN": -1.67, "PBEsol": -1.63, "RPBE": -1.35}, {"member": "(114)[1-10] symmetric tilt boundary", "r²SCAN": -2.1, "PBEsol": -2.04, "RPBE": -1.75}], "agreement": {"margin": 0.05, "all methods": {"on_each_member's_sign": {"agree": 4, "disagree": 0}, "on_each_pair's_order": {"agree": 5, "disagree": 0, "too_close_to_tell": 1}}, "PBEsol against r²SCAN": {"on_each_member's_sign": {"agree": 4, "disagree": 0}, "on_each_pair's_order": {"agree": 5, "disagree": 0, "too_close_to_tell": 1}, "mean_difference": 0.02, "mean_absolute_difference_as_percent_of_the_mean_size": 3.4, "mean_absolute_difference_in_changes_between_members_as_percent_of_their_mean_size": 17.6}, "RPBE against r²SCAN": {"on_each_member's_sign": {"agree": 4, "disagree": 0}, "on_each_pair's_order": {"agree": 5, "disagree": 0, "too_close_to_tell": 1}, "mean_difference": 0.247, "mean_absolute_difference_as_percent_of_the_mean_size": 13.8, "mean_absolute_difference_in_changes_between_members_as_percent_of_their_mean_size": 34.0}}}]}